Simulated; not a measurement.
{"reaction": "MoH(O)2Br + H2 → MoH2(O)2 + HBr", "what": "Hydrogenolysis in the gas: one H of H2 takes the place of Br on Mo, and that leaves with the other.", "about": "One reaction of two uncharged molecules in the gas. The first is a precursor for atomic layer or chemical vapour deposition, a fragment of one or the product of its earlier exchanges, and the other a co-reactant, etchant, by-product or radical that it may meet. Such reactions run where doses overlap, and are only analogues of those on a surface. The reaction was listed by rule, so the same pair may react faster in another way, and its molecules may never have been made. Each is taken as a monomer, though some, such as BH3 and many of Al's, dimerise. Formulas show which atoms are joined, and no multiple bonds.", "method": {"program": "PySCF 2.15.1, in Gaussian basis sets with density fitting. Elements beyond Kr have scalar-relativistic core potentials, and lighter ones no relativity.", "search": "The learned potential OrbMol-v2 searched each molecule's shapes, conformers and spins. It sought the path from random guesses with the bonds half made, and by drawing the free molecules together, and followed each saddle down on both sides. Isomers of one complex are taken to interconvert freely.", "structures": "The lowest few forms of each molecule and the lowest path's saddles were relaxed in ωB97X-D3(BJ), in def2-TZVP with def2-SVP on C and H. So were that path's intermediates, and the reactants' complex and the deepest one where the potential binds them by over 34 kJ/mol, in one whole spin. That functional also gave the harmonic vibrations (by finite differences), the dipoles, the Mayer bond orders and the Hirshfeld charges, whose free atoms are spherical, spin-restricted Hartree–Fock ones.", "energies": "Single points on those structures in def2-TZVPD, with no counterpoise correction. ωB97M-V is the main method, and each molecule has the spin that is lowest in it. Open shells are unrestricted, and so is a singlet saddle, pair's complex or molecule with a partly filled d shell, where ωB97X-D3(BJ) finds that lower. Those states were tested for stability only in that functional, from which the others start. The d⁰ molecules of Cr, Ru and Os were tested too, unless a doubt says otherwise, but are taken as open shells only where all four functionals prefer that by 8 kJ/mol or more, since exact exchange favours it. Other singlet molecules are restricted and untested. r²SCAN has no exact exchange, and usually puts barriers too low. Spin–orbit coupling is left out, but for the levels of free O, OH and halogen atoms, which are from separate first-order PBE0 runs in our DFT code.", "CCSD(T)": "On restricted Hartree–Fock orbitals with a frozen core, in def2-TZVPP, plus MP2's change on going to def2-QZVPP. It isn't extrapolated to a complete basis. Transition metals' outer s and p shells, and the d shells of Ga to Br and In to I, are correlated in these valence bases with no counterpoise correction, which overbinds their saddles and complexes (by up to 26 kJ/mol, or 39%, in a few tests in MP2).", "thermal_terms": "Ideal gases at 1 bar, of rigid rotors with unscaled harmonic vibrations, each in one conformer. The entropy of modes under about 100 cm⁻¹ is damped by Grimme's formula. All the methods share these terms.", "rates": "Transition-state theory from the free reactants over each saddle, with Eckart's tunnelling. That is in series with their meeting, as hard spheres 5 Å across, and with the products' parting, by detailed balance with such a meeting (or for a single product, with its falling apart at kT/h). They're forward rates, in the limit of high pressure, with any complex in a steady state. An error of 10 kJ/mol changes one eightfold at 300 °C. The shared entropies' error can be tenfold too, and isn't in the spread."}, "known_errors": ["Against measurements on small molecules, ωB97M-V missed three of our five marks. Its reaction enthalpies are off by 7 kJ/mol on average (8%) in 27 cases with no transition metal, which passed, and by 20 (24%) in 14 with one, which missed. Its 16 rates of abstraction are off threefold on average, which passed. Its 12 other rates are off twentyfold, and their changes between like cases by 106%, which missed. The worst are its only two of transition metals: Ti(NMe2)4 with NH3 is ten million times too slow, for no known reason, and Fe(CO)4 with H2, which changes spin, 20,000 times too fast. Its 20 activation energies are off by 7 kJ/mol (42%), which missed. In that order CCSD(T), which lacks that Ti case, is off by 6%, 16%, elevenfold, eightfold and 21%. Four more cases have no calculated rate. Nearly all the rates are of silanes and germanes, and none is of Mo, W, Ru, Rh or Ir, nor of an exchange between centres, a silylation, an addition to an oxo or a transfer of O.", "In 47 random cases with a rate, most of them small, a separate search from other random starts gave one over ten times higher in 1 (2%), by 300,000 times, and over ten times lower in 2.", "DFT refines only the potential's lowest saddle for a stage, unless that fails. "], "molecules": {"MoH(O)2Br": {"spin": "singlet", "reacting_bonds": ["Mo–Br 2.39 Å, order 1.03"], "charges_e": ["Mo +0.83"], "dipole_D": 1.61, "symmetry_number": 1}, "H2": {"spin": "singlet", "reacting_bonds": ["H–H 0.76 Å, order 1.00"], "dipole_D": 0.0, "symmetry_number": 2}, "MoH2(O)2": {"spin": "singlet", "reacting_bonds": ["Mo–H 1.72 Å, order 0.94"], "charges_e": ["Mo +0.86"], "dipole_D": 2.39, "symmetry_number": 2}, "HBr": {"spin": "singlet", "reacting_bonds": ["H–Br 1.42 Å, order 0.99"], "dipole_D": 0.95, "symmetry_number": 1}}, "reaction_enthalpy_at_298_K_kJ_mol": {"ωB97M-V": 136.2, "PW6B95-D3(BJ)": 147.1, "PBE0-D3(BJ)": 143.6, "r²SCAN-D4": 153.9, "CCSD(T)": 148.5, "range": "17.7 kJ/mol, 12% of their mean size", "signs": "agree"}, "of_which_zero_point_kJ_mol": 4.9, "reaction_entropy_at_298_K_J_mol_K": 16.8, "ωB97M-V_reaction_free_energy_at_1_bar_kJ_mol": {"100 °C": 130.0, "200 °C": 128.6, "300 °C": 127.5, "400 °C": 126.5}, "paths": [{"whole_spin": "singlet", "tries": 64, "path": "The lowest found. A lower one may exist.", "stages": [{"no_barrier": "On the potential the free products can fall together into the reactants' complex with no barrier. ωB97X-D3(BJ) single points at 21 places on that approach, from +2 to -159 kJ/mol over those molecules in their lowest spins, show none over 4 kJ/mol, though one between two of them wouldn't show, and that functional and basis tend to bind more than ωB97M-V does."}], "lowest_complexes_found": [{"what": "the products' complex", "enthalpy_over_the_free_reactants_at_298_K_kJ_mol": {"ωB97M-V": 105.1, "PW6B95-D3(BJ)": 112.7, "PBE0-D3(BJ)": 105.1, "r²SCAN-D4": 117.6, "range": "12.5 kJ/mol, 11% of their mean size", "signs": "agree"}, "entropy_at_298_K_J_mol_K": -109.3, "parting": ["Mo–Br 2.74 Å, order 0.45", "H–H 2.55 Å, order 0.00"], "forming": ["Mo–H 1.71 Å, order 0.91", "H–Br 1.43 Å, order 0.95"], "charge_on_the_first_reactants_atoms_e": -0.01}]}], "rates": {"no_saddle": "The methods enter only by the reaction's free energy, so their agreement says nothing of the rate's error.", "°C": [100, 200, 300, 400], "log10_rate_constant_cm3_per_molecule_and_s": {"ωB97M-V": [-27.7, -23.7, -21.0, -19.2], "PW6B95-D3(BJ)": [-29.2, -24.9, -22.0, -20.0], "PBE0-D3(BJ)": [-28.7, -24.5, -21.7, -19.8], "r²SCAN-D4": [-30.2, -25.6, -22.6, -20.6], "CCSD(T)": [-29.4, -25.0, -22.2, -20.1], "range": [2.5, 1.9, 1.6, 1.4]}, "ωB97M-V_log10_chance_per_collision": [-18.9, -14.9, -12.3, -10.5], "ωB97M-V_limited_at_300_°C_by": "the products' parting, so this is only a ceiling, and the need to line up can make the real rate far lower"}, "run_times": ["search over shapes, conformers and spins, with the learned potential OrbMol-v2, 4 runs (2 to 5 atoms): 12 to 15 s each on 4 vCPUs (AMD EPYC, Intel Xeon).", "ωB97X-D3(BJ) relaxations and vibrations, and single points in four functionals, in PySCF (5 atoms): 125 s on 8 vCPUs (AMD EPYC).", "ωB97X-D3(BJ) relaxations and vibrations, and single points in four functionals, in PySCF, 3 runs (2 to 5 atoms): 8 to 118 s each on 4 vCPUs (AMD EPYC).", "search for a reaction's path, with the learned potential OrbMol-v2 (7 atoms): 144 s on 16 vCPUs (AMD EPYC).", "ωB97X-D3(BJ) single points along a path, in PySCF (7 atoms): 158 s on 8 vCPUs (AMD EPYC).", "ωB97X-D3(BJ) relaxation of a complex, its vibrations, and single points in four functionals, in PySCF (7 atoms): 178 s on 8 vCPUs (AMD EPYC).", "CCSD(T) in a triple-zeta basis, and MP2 in that and a quadruple-zeta one, in PySCF (5 atoms): 313 s on 8 vCPUs (AMD EPYC).", "CCSD(T) in a triple-zeta basis, and MP2 in that and a quadruple-zeta one, in PySCF, 3 runs (2 to 5 atoms): 4 to 125 s each on 4 vCPUs (AMD EPYC)."]}